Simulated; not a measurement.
{"material": "P6₃/mmc Nd(0001) on R-3m Sr₃P₂O₈(0001)", "family": "metals on semiconductors and insulators", "design": {"substrate": "Sr3P2O8", "film": "Nd", "fit": 1}, "method": "One abrupt interface between two stoichiometric slabs in vacuum, at 0 K, with the film strained to the substrate. Indices are on the axes of each space group's standard setting. Each crystal was relaxed beforehand in r²SCAN+rVV10 in VASP. The learned potential PET-MAD ranked its faces and endings, and with D3 chose the arrangement, and but for magnetic metals and some other magnets set the film's thinning and inner displacements and each slab's far face, which DFT holds as they are. r²SCAN+rVV10 in our DFT code (PAW, 480 eV, dipole correction) relaxed up to 6 Å on each side of the interface, and the same atoms of each slab alone, for up to three pairs of endings. The values are those of the pair with the highest work of separation less the cost of its two cuts, which is the potential's less what the bare slabs gain in DFT. Band edges are those of the unstrained bulk crystals in HSE06, plus any spin–orbit shift from r²SCAN in VASP, lined up by the atoms' potentials in each slab's middle, and followed to the interface along any field there.", "check_against_measurements": {"summary": "The barriers were compared with published measurements on 249 pairs, whatever face was measured and with a pair's two barriers related by its measured gap, and were 0.45 eV off for electrons and 0.53 for holes (root mean square), with the largest misses on wide gaps. Their differences between two substrates under one metal beat predicting none, though for electrons only narrowly without the gaps of over 5 eV, but those between two metals on one substrate didn't: they were 0.44 eV off against 0.38, though 70% of those measured at 0.2 eV or more had the right sign. The works were compared with those of 62 pairs, mostly from liquid drops on ceramics or glass and then raised by 28% (the median by which the solid metals' calculated surface energies exceed their liquids' measured surface tensions), and were 0.76 J/m² too high on average, most of all on nitrides, SiC and diamond, and their differences were worse than predicting none (1.04 against 0.54 J/m²). The dipole is unchecked. Where two metals' barriers were calculated to differ by 0.65 eV or more, the measured difference was typically a third of that, so a ranking of metals is the calculation's, and may not hold in real contacts. The 25 electron barriers that were calculated at 0.6 eV or less, with 1.5 eV or more for holes, were 0.5 eV too low on average. About a fifth of the library was added after this comparison: most of its magnets, ordered alloys and semimetals, every crystal of over 24 atoms, and those with Pr, Nd or a noble gas. Eleven electron barriers with those metals, seven of them Cr's, were then 0.77 eV off, or 0.43 without Cr on BN, which was 2.2 eV too low. Three more were stopped unfinished.", "properties": {"electron barrier": {"bar": "missed, with an error in a change of substrate of 0.63 eV, against a bar of 0.40 and 1.31 for predicting no change", "least_change_taken_as_resolved": "0.65 eV"}, "hole barrier": {"bar": "missed, with an error in a change of substrate of 0.80 eV, against a bar of 0.40 and 1.71 for predicting no change", "least_change_taken_as_resolved": "0.8 eV"}}, "failed": {"a barrier's change between two metals on one substrate": "an error of 0.44 eV, against a bar of 0.40 and 0.38 for predicting no change", "work of separation": "an error in a change of 1.04 J/m², against a bar of 0.45 and 0.54 for predicting no change"}}, "known_limit": "Against measurements of liquid metals on crystals with a gap, this method's works of separation did worse than predicting no change. They are those of ideal, clean faces, and can be many times the measured ones, above all on diamond, SiC and nitrides. Our DFT code often warns that a k-mesh, which is shifted off Γ, lacks the crystal's symmetry. For 107 bulk crystals with that warning, the HSE06 gaps were within 0.1 eV of VASP's. Its effect on the slabs is untested.", "warnings": ["The 4f electrons of Nd are held in the core, as for a trivalent atom, by pslibrary's PAW files with an added f projector that was set by agreement with VASP.", "Nothing tests how far the two crystals would react in time, or whether this interface could be grown. Other faces, endings or oxygen contents can give very different values."], "caution": "Some of these results are doubtful; see the notes after them.", "substrate": {"formula": "Sr3P2O8", "space_group": "R-3m", "lattice_lengths_A": [5.363, 5.363, 19.742], "face": "(0001)", "cells_in_the_ending": 1, "outer_planes_before_relaxing": "Sr, O₃ at 0.5 Å, P at 1.1 Å, SrO₂ at 2.5 Å", "on_the_relaxed_bare_face": "each element's outermost atom lies at a depth of 0.0 Å for Sr, 0.4 Å for O and 0.9 Å for P", "hse06_gap_eV": 7.53, "r2scan_rvv10_gap_without_spin_orbit_coupling_eV": 6.48, "spin_orbit_coupling_included": true, "bare_ionisation_energy_eV": 5.42, "bare_electron_affinity_eV": -2.11}, "film": {"formula": "Nd", "space_group": "P6_3/mmc", "lattice_lengths_A": [3.691, 3.691, 11.843], "face": "(0001)", "cells_in_the_ending": 1, "outer_planes_before_relaxing": "Nd, Nd at 3.0 Å", "note": "The lattice lengths are the unstrained crystal's, and the bare levels the strained film's.", "bare_work_function_eV": 3.42}, "fit": "9 cells of Nd(0001) on 4 of Sr₃P₂O₈(0001), with [2-1-10] along [1-210], in 99.6 Å² and 192 atoms; the film is strained by −3.1% and −3.1% in the plane and +4.8% along its normal", "values": {"electron_barrier_eV": 2.26, "hole_barrier_eV": 5.28, "work_of_separation_J_per_m2": 0.61, "shortest_distance_across_A": 2.57, "interface_dipole_eV": 3.28}, "standard_errors": {"electron_barrier_eV": 0.05, "hole_barrier_eV": 0.05, "interface_dipole_eV": 0.05}, "definitions": {"electron_barrier_eV": "The substrate's conduction edge less the Fermi level.", "hole_barrier_eV": "The Fermi level less the substrate's valence edge.", "work_of_separation_J_per_m2": "The energy to part the interface into two relaxed slabs, with the film still strained.", "shortest_distance_across_A": "The shortest distance between an atom of the substrate and one of the film.", "interface_dipole_eV": "How far joining raises the film's levels against the substrate's, from where a common vacuum level puts them.", "standard_errors": "Rough allowances for tied endings, a field in a slab, charge in r²SCAN's bands or a semimetal's gap on the k-mesh. They aren't statistical, and leave out the method's own error."}, "search": ["the learned potential PET-MAD, with D3's dispersion, relaxed 32 placings, and has a work of separation of 0.80 J/m² for this one", "Sr₃P₂O₈ ends, before relaxing and in one cell of its face, in Sr, O₃ at 0.5 Å, P at 1.1 Å, SrO₂ at 2.5 Å", "Nd ends, before relaxing and in one cell of its face, in Nd, Nd at 3.0 Å", "the potential has no spin, and was given La in place of Nd"], "other_endings": [], "bonding": "shortest distance across 2.57 Å (Nd–O, the film's atom first); contacts within 1.17 times their covalent radii and 0.7 Å of both atoms' shortest: Nd–O 8.0 per nm² at 2.57–3.09 Å, Nd–P 1.0 per nm² at 3.53 Å, Nd–Sr 6.0 per nm² at 3.71–3.85 Å", "structure": {"cell_A": [[10.727, 0.0, 0.0], [-5.363, 9.289, 0.0], [0.0, 0.0, 43.2]], "symbols": "Sr O O O P O Sr O P O O O Sr Sr O O O P O Sr O P O O O Sr Sr O O O P O Sr O P O O O Sr Sr O O O P O Sr O P O O O Sr Sr O O O P O Sr O P O O O Sr Sr O O O P O Sr O P O O O Sr Sr O O O P O Sr O P O O O Sr Sr O O O P O Sr O P O O O Sr Sr O O O P O Sr O P O O O Sr Sr O O O P O Sr O P O O O Sr Sr O O O P O Sr O P O O O Sr Sr O O O P O Sr O P O O O Sr Nd Nd Nd Nd Nd Nd Nd Nd Nd Nd Nd Nd Nd Nd Nd Nd Nd Nd Nd Nd Nd Nd Nd Nd Nd Nd Nd Nd Nd Nd Nd Nd Nd Nd Nd Nd", "substrate_atoms": 156, "positions_from_the_learned_potential_A": [[-5.36, 9.29, 6.57], [3.94, 2.27, 6.94], [1.43, 2.28, 6.94], [2.67, 0.1, 6.93], [2.68, 1.55, 7.47], [5.36, 9.28, 8.88], [0.0, 3.1, 8.88], [2.68, 1.54, 9.02], [5.36, 9.29, 10.41], [1.42, 3.92, 10.92], [-1.42, 3.91, 10.92], [0.0, 1.46, 10.92], [2.68, 1.55, 11.44], [-0.0, 3.1, 13.0], [1.26, 0.73, 13.53], [4.11, 0.73, 13.53], [2.68, 3.19, 13.53], [2.68, 4.64, 14.06], [0.0, 3.1, 15.43], [2.68, 1.55, 15.51], [2.68, 4.64, 15.59], [0.0, 3.1, 16.96], [-1.26, 2.37, 17.48], [1.26, 2.37, 17.48], [-0.0, 4.55, 17.48], [-2.68, 4.64, 18.02], [2.68, 1.55, 19.58], [1.25, 3.81, 20.09], [-1.28, 3.8, 20.18], [-0.02, 1.61, 20.17], [-0.0, 3.08, 20.64], [2.83, 1.35, 22.1], [5.26, 9.27, 22.18], [0.07, 3.1, 22.18], [2.65, 1.5, 23.6], [1.36, 0.84, 24.13], [3.84, 0.83, 24.37], [2.63, 2.98, 24.0], [0.12, 3.24, 24.5], [-2.68, 4.64, 6.57], [1.26, 6.91, 6.94], [-1.25, 6.93, 6.94], [-0.01, 4.75, 6.93], [-0.0, 6.19, 7.47], [8.04, 4.64, 8.88], [-2.68, 7.75, 8.88], [-0.0, 6.18, 9.02], [8.04, 4.64, 10.41], [-1.26, 8.56, 10.92], [-4.1, 8.56, 10.92], [-2.68, 6.1, 10.92], [-0.0, 6.19, 11.44], [-2.68, 7.74, 13.0], [-1.42, 5.37, 13.53], [1.42, 5.37, 13.53], [-0.0, 7.84, 13.53], [-0.0, 9.29, 14.06], [-2.68, 7.74, 15.43], [-0.0, 6.19, 15.51], [-0.0, 9.29, 15.59], [-2.68, 7.74, 16.96], [-3.94, 7.02, 17.48], [-1.42, 7.02, 17.48], [-2.68, 9.19, 17.48], [-5.36, 9.29, 18.02], [-0.0, 6.19, 19.58], [-1.42, 8.47, 20.11], [-3.95, 8.46, 20.21], [-2.67, 6.28, 20.15], [-2.66, 7.74, 20.66], [0.05, 6.31, 22.03], [7.97, 4.62, 22.13], [-2.57, 7.73, 22.19], [-0.01, 6.25, 23.55], [-1.28, 5.51, 24.04], [1.22, 5.49, 24.07], [0.01, 7.68, 24.15], [-2.65, 7.68, 24.52], [0.0, 9.29, 6.57], [9.3, 2.27, 6.94], [6.8, 2.28, 6.94], [8.03, 0.1, 6.93], [8.04, 1.55, 7.47], [-0.0, 9.28, 8.88], [5.37, 3.1, 8.88], [8.04, 1.54, 9.02], [-0.0, 9.29, 10.41], [6.78, 3.92, 10.92], [3.94, 3.91, 10.92], [5.36, 1.46, 10.92], [8.04, 1.55, 11.44], [5.36, 3.1, 13.0], [6.62, 0.73, 13.53], [9.47, 0.73, 13.53], [8.04, 3.19, 13.53], [8.04, 4.64, 14.06], [5.36, 3.1, 15.43], [8.04, 1.55, 15.51], [8.04, 4.64, 15.59], [5.36, 3.1, 16.96], [4.11, 2.37, 17.48], [6.62, 2.37, 17.48], [5.36, 4.55, 17.48], [2.68, 4.64, 18.02], [8.04, 1.55, 19.58], [6.62, 3.82, 20.12], [4.1, 3.82, 20.19], [5.36, 1.64, 20.14], [5.37, 3.09, 20.65], [8.12, 1.53, 22.26], [5.29, 0.01, 22.13], [5.45, 3.08, 22.19], [8.0, 1.55, 23.79], [6.65, 0.96, 24.25], [9.15, 0.73, 24.43], [8.1, 3.01, 24.31], [5.07, 3.21, 24.5], [2.68, 4.64, 6.57], [6.62, 6.91, 6.94], [4.12, 6.93, 6.94], [5.35, 4.75, 6.93], [5.36, 6.19, 7.47], [2.68, 4.64, 8.88], [2.68, 7.75, 8.88], [5.36, 6.18, 9.02], [2.68, 4.64, 10.41], [4.1, 8.56, 10.92], [1.26, 8.56, 10.92], [2.68, 6.1, 10.92], [5.36, 6.19, 11.44], [2.68, 7.74, 13.0], [3.94, 5.37, 13.53], [6.79, 5.37, 13.53], [5.36, 7.84, 13.53], [5.36, 9.29, 14.06], [2.68, 7.74, 15.43], [5.36, 6.19, 15.51], [5.36, 9.29, 15.59], [2.68, 7.74, 16.96], [1.42, 7.02, 17.48], [3.94, 7.02, 17.48], [2.68, 9.19, 17.48], [-0.0, 9.29, 18.02], [5.36, 6.19, 19.58], [3.96, 8.48, 20.11], [1.44, 8.5, 20.2], [2.68, 6.3, 20.13], [2.71, 7.76, 20.65], [5.65, 6.21, 22.1], [2.56, 4.67, 22.07], [2.8, 7.74, 22.18], [5.42, 6.16, 23.61], [4.1, 5.46, 23.93], [6.57, 5.39, 24.32], [5.38, 7.57, 24.23], [2.71, 7.52, 24.52], [-2.38, 5.42, 36.63], [6.56, 6.45, 33.62], [6.43, 4.68, 30.32], [5.55, 6.81, 27.21], [1.19, 5.42, 36.63], [-0.59, 6.45, 33.62], [-1.21, 4.75, 30.79], [-1.82, 7.22, 28.31], [4.77, 5.42, 36.63], [2.98, 6.45, 33.62], [2.61, 4.6, 30.67], [2.1, 7.27, 28.23], [-0.59, 2.32, 36.63], [8.35, 3.36, 33.62], [7.65, 1.71, 29.77], [7.85, 4.24, 26.57], [2.98, 2.32, 36.63], [1.2, 3.36, 33.62], [0.72, 1.62, 30.39], [0.1, 3.8, 28.23], [6.56, 2.32, 36.63], [4.77, 3.36, 33.62], [4.47, 1.27, 30.3], [4.19, 3.76, 28.21], [-4.17, 8.51, 36.63], [10.13, 0.26, 33.62], [4.19, 7.73, 30.48], [9.55, 0.65, 27.05], [-0.59, 8.51, 36.63], [2.98, 0.26, 33.62], [-3.31, 8.03, 30.82], [2.31, 1.14, 27.06], [2.98, 8.51, 36.63], [6.56, 0.26, 33.62], [0.54, 7.82, 30.77], [5.57, 0.24, 26.5]], "relaxed_positions_A": [[-5.36, 9.29, 6.57], [3.94, 2.27, 6.94], [1.43, 2.28, 6.94], [2.67, 0.1, 6.93], [2.68, 1.55, 7.47], [5.36, 9.28, 8.88], [0.0, 3.1, 8.88], [2.68, 1.54, 9.02], [5.36, 9.29, 10.41], [1.42, 3.92, 10.92], [-1.42, 3.91, 10.92], [0.0, 1.46, 10.92], [2.68, 1.55, 11.44], [0.0, 3.1, 13.0], [1.26, 0.73, 13.53], [4.11, 0.73, 13.53], [2.68, 3.19, 13.53], [2.68, 4.64, 14.06], [0.0, 3.1, 15.43], [2.68, 1.55, 15.51], [2.68, 4.64, 15.59], [0.0, 3.1, 16.96], [-1.26, 2.37, 17.48], [1.26, 2.37, 17.48], [0.0, 4.55, 17.48], [-2.68, 4.64, 18.02], [2.68, 1.55, 19.58], [1.26, 3.81, 20.06], [-1.29, 3.8, 20.15], [-0.01, 1.61, 20.14], [0.0, 3.08, 20.59], [2.82, 1.35, 22.04], [5.26, 9.27, 22.2], [0.07, 3.1, 22.13], [2.65, 1.5, 23.54], [1.38, 0.84, 24.12], [3.85, 0.83, 24.3], [2.63, 2.98, 23.95], [0.13, 3.26, 24.5], [-2.68, 4.64, 6.57], [1.26, 6.91, 6.94], [-1.25, 6.93, 6.94], [-0.01, 4.75, 6.93], [-0.0, 6.19, 7.47], [8.04, 4.64, 8.88], [-2.68, 7.75, 8.88], [-0.0, 6.18, 9.02], [8.04, 4.64, 10.41], [-1.26, 8.56, 10.92], [-4.1, 8.56, 10.92], [-2.68, 6.1, 10.92], [0.0, 6.19, 11.44], [-2.68, 7.74, 13.0], [-1.42, 5.37, 13.53], [1.42, 5.37, 13.53], [0.0, 7.84, 13.53], [0.0, 9.29, 14.06], [-2.68, 7.74, 15.43], [0.0, 6.19, 15.51], [0.0, 9.29, 15.59], [-2.68, 7.74, 16.96], [-3.94, 7.02, 17.48], [-1.42, 7.02, 17.48], [-2.68, 9.19, 17.48], [-5.36, 9.29, 18.02], [0.0, 6.19, 19.58], [-1.41, 8.48, 20.07], [-3.95, 8.47, 20.18], [-2.67, 6.27, 20.12], [-2.66, 7.74, 20.61], [0.06, 6.32, 21.96], [7.98, 4.61, 22.13], [-2.58, 7.74, 22.14], [-0.01, 6.25, 23.49], [-1.27, 5.51, 23.99], [1.22, 5.5, 24.03], [0.01, 7.67, 24.11], [-2.64, 7.67, 24.51], [0.0, 9.29, 6.57], [9.3, 2.27, 6.94], [6.8, 2.28, 6.94], [8.03, 0.1, 6.93], [8.04, 1.55, 7.47], [-0.0, 9.28, 8.88], [5.37, 3.1, 8.88], [8.04, 1.54, 9.02], [-0.0, 9.29, 10.41], [6.78, 3.92, 10.92], [3.94, 3.91, 10.92], [5.36, 1.46, 10.92], [8.04, 1.55, 11.44], [5.36, 3.1, 13.0], [6.62, 0.73, 13.53], [9.47, 0.73, 13.53], [8.04, 3.19, 13.53], [8.04, 4.64, 14.06], [5.36, 3.1, 15.43], [8.04, 1.55, 15.51], [8.04, 4.64, 15.59], [5.36, 3.1, 16.96], [4.11, 2.37, 17.48], [6.62, 2.37, 17.48], [5.36, 4.55, 17.48], [2.68, 4.64, 18.02], [8.04, 1.55, 19.58], [6.64, 3.82, 20.08], [4.09, 3.83, 20.17], [5.36, 1.63, 20.11], [5.38, 3.09, 20.6], [8.14, 1.53, 22.21], [5.29, 0.01, 22.13], [5.45, 3.08, 22.13], [8.01, 1.55, 23.74], [6.65, 0.96, 24.2], [9.15, 0.74, 24.4], [8.1, 3.01, 24.28], [5.07, 3.21, 24.48], [2.68, 4.64, 6.57], [6.62, 6.91, 6.94], [4.12, 6.93, 6.94], [5.35, 4.75, 6.93], [5.36, 6.19, 7.47], [2.68, 4.64, 8.88], [2.68, 7.75, 8.88], [5.36, 6.18, 9.02], [2.68, 4.64, 10.41], [4.1, 8.56, 10.92], [1.26, 8.56, 10.92], [2.68, 6.1, 10.92], [5.36, 6.19, 11.44], [2.68, 7.74, 13.0], [3.94, 5.37, 13.53], [6.79, 5.37, 13.53], [5.36, 7.84, 13.53], [5.36, 9.29, 14.06], [2.68, 7.74, 15.43], [5.36, 6.19, 15.51], [5.36, 9.29, 15.59], [2.68, 7.74, 16.96], [1.42, 7.02, 17.48], [3.94, 7.02, 17.48], [2.68, 9.19, 17.48], [0.0, 9.29, 18.02], [5.36, 6.19, 19.58], [3.97, 8.49, 20.09], [1.43, 8.51, 20.18], [2.69, 6.29, 20.11], [2.71, 7.76, 20.6], [5.67, 6.23, 22.03], [2.55, 4.67, 22.06], [2.8, 7.74, 22.14], [5.43, 6.16, 23.54], [4.11, 5.45, 23.87], [6.58, 5.38, 24.24], [5.39, 7.55, 24.2], [2.72, 7.49, 24.52], [-2.66, 5.58, 36.64], [6.28, 6.61, 33.63], [6.23, 4.77, 30.34], [5.59, 6.92, 27.22], [0.91, 5.58, 36.64], [-0.87, 6.61, 33.63], [-1.25, 4.75, 30.76], [-1.74, 7.17, 28.22], [4.49, 5.58, 36.64], [2.7, 6.61, 33.63], [2.46, 4.66, 30.75], [2.2, 7.16, 28.19], [-0.88, 2.48, 36.64], [8.07, 3.52, 33.63], [7.69, 1.67, 29.77], [7.83, 4.22, 26.53], [2.7, 2.48, 36.64], [0.91, 3.52, 33.63], [0.66, 1.57, 30.42], [0.21, 3.79, 28.17], [6.28, 2.48, 36.64], [4.49, 3.52, 33.63], [4.3, 1.39, 30.3], [4.27, 3.72, 28.1], [-4.45, 8.67, 36.64], [9.85, 0.42, 33.63], [4.19, 7.81, 30.57], [9.46, 0.7, 27.03], [-0.88, 8.67, 36.64], [2.7, 0.42, 33.63], [-3.22, 7.97, 30.82], [2.26, 1.08, 27.02], [2.7, 8.67, 36.64], [6.28, 0.42, 33.63], [0.52, 7.84, 30.76], [5.6, 0.25, 26.44]], "largest_force_eV_per_A": 1.102}, "notes_on_the_results": {"warnings": ["The slab of Sr₃P₂O₈ carries a field, by which its levels are put 0.36 eV lower at the interface than in its middle. The values are less sure for that.", "The joined cell has rearranged, moving an atom of Nd in Nd by 1.3 Å, and another search could end elsewhere.", "In the joined cell, through much of the slab of Nd, some distances between neighbours have changed by about 0.5 Å beyond any strain, so it may no longer have the structure that is named.", "Relaxation hadn't settled in the joined cell (1.10 eV/Å)."]}, "run_times": ["structure search with the learned potential PET-MAD and D3 (192 atoms): 927 s on 16 vCPUs (AMD EPYC).", "r²SCAN+rVV10 potentials and edges of a bulk crystal in our DFT code (13 atoms): 6 s on 16 vCPUs (AMD EPYC).", "HSE06 band edges of a bulk crystal in our DFT code (13 atoms): 11 s on 16 vCPUs (AMD EPYC).", "r²SCAN+rVV10 relaxation of a slab in our DFT code, 3 runs (192 atoms): 5,814 to 8,823 s each on 16 vCPUs (Intel Xeon).", "r²SCAN+rVV10 single point of a slab in our DFT code (192 atoms): 1,365 s on 60 vCPUs (AMD EPYC).", "r²SCAN+rVV10 relaxation of a slab in our DFT code, 2 runs (36 to 156 atoms): 147 to 174 s each on 16 vCPUs (Intel Xeon).", "r²SCAN+rVV10 single point of a slab in our DFT code, 2 runs (36 to 156 atoms): 147 to 429 s each on 16 vCPUs (Intel Xeon)."]}